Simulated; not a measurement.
{"series": "Adsorption of GaMe3 on the hydroxylated (100) faces of Si and Ge", "what_changes": "the share of Ge", "about": "These values are gathered from the members' own records, and the series may have further members that aren't given here. A pair of members is compared in the methods that have both. The methods disagree on it if two put it in opposite orders, each by more than any stated margin, and it's otherwise too close to tell if one is within that margin. Signs are counted likewise. A percentage is null where the mean size is within the margin. Agreement between methods doesn't show that they're right.", "quantities": [{"quantity": "adsorption energy, in eV", "methods_and_checks": ["Plane-wave PAW DFT, with one adsorbate in a periodic slab's cell. A learned potential proposed the poses, r²SCAN+rVV10 relaxed the best, and the other functionals took its lowest structure, which they relaxed again on metals and left as it was elsewhere, so another form may be lower in them. Each value is for the lowest structure found in which the adsorbate stays whole, counted from the clean slab and the free adsorbate, and is negative for binding. A member that reacted in every start, or in effect in its lowest structure, is missing. Reactions weren't searched for and no barrier was calculated, so a member with no remark on a lower product may be only metastable too. Members can also differ in their cell, as each one's coverage shows, and unlike surfaces in their slab's thickness and in how fully they're ended."], "members": [{"member": "Si(100)-(2×1), with one OH and one H on each dimer, and every OH on the same side of the row", "note": "0.8 per nm²; Ga bonded to the surface's O at 2.15 Å; counted from a metastable form of the clean slab; its class is unchecked against measurements", "r²SCAN+rVV10": -0.9, "rev-vdW-DF2": -0.75, "RPBE-D3": -0.66, "HSE06-D3": -0.89, "ωB97M-V": -0.93}, {"member": "Si₀.₅Ge₀.₅(100), with OH on each dimer's Si and H on its Ge, on alternate sides of the row", "note": "0.8 per nm²; Ga bonded to the surface's O at 2.17 Å; its class is unchecked against measurements", "r²SCAN+rVV10": -1.02, "rev-vdW-DF2": -0.85, "RPBE-D3": -0.8, "HSE06-D3": -1.04, "ωB97M-V": -1.04}, {"member": "Ge(100)-(2×1), with one OH and one H on each dimer, and every OH on the same side of the row", "note": "0.8 per nm²; Ga bonded to the surface's O at 2.10 Å; the search also met a lower product of a reaction, at -1.69 eV in r²SCAN+rVV10; its class is unchecked against measurements", "r²SCAN+rVV10": -1.07, "rev-vdW-DF2": -0.89, "RPBE-D3": -0.8, "HSE06-D3": -1.05, "ωB97M-V": -1.08}], "agreement": {"margin": 0.05, "all methods": {"on_each_member's_sign": {"agree": 3, "disagree": 0}, "on_each_pair's_order": {"agree": 2, "disagree": 0, "too_close_to_tell": 1}}, "rev-vdW-DF2 against r²SCAN+rVV10": {"on_each_member's_sign": {"agree": 3, "disagree": 0}, "on_each_pair's_order": {"agree": 2, "disagree": 0, "too_close_to_tell": 1}, "mean_difference": 0.167, "mean_absolute_difference_as_percent_of_the_mean_size": 16.7, "mean_absolute_difference_in_changes_between_members_as_percent_of_their_mean_size": 17.6}, "RPBE-D3 against r²SCAN+rVV10": {"on_each_member's_sign": {"agree": 3, "disagree": 0}, "on_each_pair's_order": {"agree": 2, "disagree": 0, "too_close_to_tell": 1}, "mean_difference": 0.243, "mean_absolute_difference_as_percent_of_the_mean_size": 24.4, "mean_absolute_difference_in_changes_between_members_as_percent_of_their_mean_size": 29.4}, "HSE06-D3 against r²SCAN+rVV10": {"on_each_member's_sign": {"agree": 3, "disagree": 0}, "on_each_pair's_order": {"agree": 2, "disagree": 0, "too_close_to_tell": 1}, "mean_difference": 0.00333, "mean_absolute_difference_as_percent_of_the_mean_size": 1.7, "mean_absolute_difference_in_changes_between_members_as_percent_of_their_mean_size": 23.5}, "ωB97M-V against r²SCAN+rVV10": {"on_each_member's_sign": {"agree": 3, "disagree": 0}, "on_each_pair's_order": {"agree": 2, "disagree": 0, "too_close_to_tell": 1}, "mean_difference": -0.02, "mean_absolute_difference_as_percent_of_the_mean_size": 2.0, "mean_absolute_difference_in_changes_between_members_as_percent_of_their_mean_size": 11.8}}}]}